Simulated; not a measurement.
{"material": "Pnma ZrPtGe(001) on F-43m BAs(111)B", "family": "metals on semiconductors and insulators", "design": {"substrate": "BAs", "film": "ZrPtGe", "fit": 1}, "method": "One abrupt interface between two stoichiometric slabs in vacuum, at 0 K, with the film strained to the substrate. Indices are on the axes of each space group's standard setting. Each crystal was relaxed beforehand in r²SCAN+rVV10 in VASP. The learned potential PET-MAD ranked its faces and endings, and with D3 chose the arrangement, and but for magnetic metals and some other magnets set the film's thinning and inner displacements and each slab's far face, which DFT holds as they are. r²SCAN+rVV10 in our DFT code (PAW, 480 eV, dipole correction) relaxed up to 6 Å on each side of the interface, and the same atoms of each slab alone, for up to three pairs of endings. The values are those of the pair with the highest work of separation less the cost of its two cuts, which is the potential's less what the bare slabs gain in DFT. Band edges are those of the unstrained bulk crystals in HSE06, plus any spin–orbit shift from r²SCAN in VASP, lined up by the atoms' potentials in each slab's middle, and followed to the interface along any field there.", "check_against_measurements": {"summary": "The barriers were compared with published measurements on 249 pairs, whatever face was measured and with a pair's two barriers related by its measured gap, and were 0.45 eV off for electrons and 0.53 for holes (root mean square), with the largest misses on wide gaps. Their differences between two substrates under one metal beat predicting none, though for electrons only narrowly without the gaps of over 5 eV, but those between two metals on one substrate didn't: they were 0.44 eV off against 0.38, though 70% of those measured at 0.2 eV or more had the right sign. The works were compared with those of 62 pairs, mostly from liquid drops on ceramics or glass and then raised by 28% (the median by which the solid metals' calculated surface energies exceed their liquids' measured surface tensions), and were 0.76 J/m² too high on average, most of all on nitrides, SiC and diamond, and their differences were worse than predicting none (1.04 against 0.54 J/m²). The dipole is unchecked. Where two metals' barriers were calculated to differ by 0.65 eV or more, the measured difference was typically a third of that, so a ranking of metals is the calculation's, and may not hold in real contacts. The 25 electron barriers that were calculated at 0.6 eV or less, with 1.5 eV or more for holes, were 0.5 eV too low on average. About a fifth of the library was added after this comparison: most of its magnets, ordered alloys and semimetals, every crystal of over 24 atoms, and those with Pr, Nd or a noble gas. Eleven electron barriers with those metals, seven of them Cr's, were then 0.77 eV off, or 0.43 without Cr on BN, which was 2.2 eV too low. Three more were stopped unfinished.", "properties": {"electron barrier": {"bar": "missed, with an error in a change of substrate of 0.63 eV, against a bar of 0.40 and 1.31 for predicting no change", "least_change_taken_as_resolved": "0.65 eV"}, "hole barrier": {"bar": "missed, with an error in a change of substrate of 0.80 eV, against a bar of 0.40 and 1.71 for predicting no change", "least_change_taken_as_resolved": "0.8 eV"}}, "failed": {"a barrier's change between two metals on one substrate": "an error of 0.44 eV, against a bar of 0.40 and 0.38 for predicting no change", "work of separation": "an error in a change of 1.04 J/m², against a bar of 0.45 and 0.54 for predicting no change"}}, "known_limit": "Against measurements of liquid metals on crystals with a gap, this method's works of separation did worse than predicting no change. They are those of ideal, clean faces, and can be many times the measured ones, above all on diamond, SiC and nitrides. Our DFT code often warns that a k-mesh, which is shifted off Γ, lacks the crystal's symmetry. For 107 bulk crystals with that warning, the HSE06 gaps were within 0.1 eV of VASP's. Its effect on the slabs is untested.", "warnings": ["Nothing tests how far the two crystals would react in time, or whether this interface could be grown. Other faces, endings or oxygen contents can give very different values."], "caution": "Some of these results are doubtful; see the notes after them.", "substrate": {"formula": "BAs", "space_group": "F-43m", "lattice_lengths_A": [4.78, 4.78, 4.78], "face": "(111)B", "cells_in_the_ending": 4, "outer_planes_before_relaxing": "B, As₄ at 2.1 Å, B₄ at 2.8 Å", "on_the_relaxed_bare_face": "each element's outermost atom lies at a depth of 0.0 Å for B and 0.5 Å for As", "hse06_gap_eV": 1.75, "r2scan_rvv10_gap_without_spin_orbit_coupling_eV": 1.34, "spin_orbit_coupling_included": true, "bare_ionisation_energy_eV": 5.31, "bare_electron_affinity_eV": 3.55}, "film": {"formula": "ZrPtGe", "space_group": "Pnma", "lattice_lengths_A": [6.677, 3.977, 7.685], "face": "(001)", "cells_in_the_ending": 1, "outer_planes_before_relaxing": "Pt, Ge at 0.4 Å, Zr at 0.9 Å, Zr at 1.9 Å", "on_the_relaxed_bare_face": "each element's outermost atom lies at a depth of 0.0 Å for Pt, 0.0 Å for Ge and 0.6 Å for Zr", "note": "The lattice lengths are the unstrained crystal's, and the bare levels the strained film's.", "bare_work_function_eV": 4.48}, "fit": "3 cells of ZrPtGe(001) on 8 of BAs(111)B, with [100] along [10-1], in 79.2 Å² and 182 atoms; the film is strained by +1.3% and −1.9% in the plane and +0.5% along its normal", "values": {"electron_barrier_eV": 1.64, "hole_barrier_eV": 0.11, "work_of_separation_J_per_m2": 2.49, "shortest_distance_across_A": 2.15, "interface_dipole_eV": -0.72}, "standard_errors": {"electron_barrier_eV": 0.07, "hole_barrier_eV": 0.07, "interface_dipole_eV": 0.07}, "definitions": {"electron_barrier_eV": "The substrate's conduction edge less the Fermi level.", "hole_barrier_eV": "The Fermi level less the substrate's valence edge.", "work_of_separation_J_per_m2": "The energy to part the interface into two relaxed slabs, with the film still strained.", "shortest_distance_across_A": "The shortest distance between an atom of the substrate and one of the film.", "interface_dipole_eV": "How far joining raises the film's levels against the substrate's, from where a common vacuum level puts them.", "standard_errors": "Rough allowances for tied endings, a field in a slab, charge in r²SCAN's bands or a semimetal's gap on the k-mesh. They aren't statistical, and leave out the method's own error."}, "search": ["the learned potential PET-MAD, with D3's dispersion, relaxed 96 placings of 6 pairs of endings, and has a work of separation of 2.70 J/m² for this one", "BAs(111)B is made neutral by a partly filled outer plane, and ends, before relaxing and in 4 cells of its face, in B, As₄ at 2.1 Å, B₄ at 2.8 Å", "ZrPtGe ends, before relaxing and in one cell of its face, in Pt, Ge at 0.4 Å, Zr at 0.9 Å, Zr at 1.9 Å"], "other_endings": ["in the same DFT with ZrPtGe ending in Pt, Pt at 1.0 Å, Ge at 1.4 Å, Zr at 1.9 Å, which ranks 0.21 J/m² behind: electron barrier 1.55 eV, hole barrier 0.21 eV, dipole −0.38 eV and work of separation 2.31 J/m², with a bare work function of 4.72 eV for ZrPtGe and Pt–B nearest across (its joined cell's furthest atom, of B, moved 1.06 Å; less sure, for charge in r²SCAN's own bands, states deep in a bare slab's gap and a rearranged bare slab)", "in the same DFT with ZrPtGe ending in Ge, Zr at 0.5 Å, Zr at 1.5 Å, Ge at 2.0 Å, which ranks 0.58 J/m² behind: electron barrier 1.47 eV, hole barrier 0.29 eV, dipole −1.05 eV and work of separation 1.95 J/m², with a bare work function of 3.97 eV for ZrPtGe and Ge–B nearest across (its joined cell's furthest atom, of B, moved 0.57 Å; less sure, for a field in a slab, states deep in a bare slab's gap and a rearranged bare slab)"], "bonding": "shortest distance across 2.15 Å (Pt–B, the film's atom first); contacts within 1.17 times their covalent radii and 0.7 Å of both atoms' shortest: Pt–B 3.8 per nm² at 2.15–2.26 Å, Ge–B 1.3 per nm² at 2.15 Å, Zr–B 5.1 per nm² at 2.38–2.76 Å, Pt–As 3.8 per nm² at 2.52–2.58 Å, Ge–As 2.5 per nm² at 2.65–2.67 Å, Zr–As 1.3 per nm² at 2.90 Å", "structure": {"cell_A": [[6.761, 0.0, 0.0], [0.0, 11.71, 0.0], [0.0, 0.0, 46.08]], "symbols": "B B B As As As As B B B B As As As As B B B B As As As As B B B B As As As As B B B B As As As As B B B B As As As As B B B B As As As As B B B B As As As As B B B B As As As As B B B B As As As As B B B B As As As As B B B B As As As As B B B B As As As As B B B B As As As As B B B B As As As As B B B B As As As As B Pt Ge Zr Zr Ge Pt Pt Ge Zr Zr Ge Pt Pt Ge Zr Zr Ge Pt Pt Ge Zr Zr Ge Pt Pt Ge Zr Zr Ge Pt Pt Ge Zr Zr Ge Pt Pt Ge Zr Zr Ge Pt Pt Ge Zr Zr Ge Pt Pt Ge Zr Zr Ge Pt", "substrate_atoms": 128, "positions_from_the_learned_potential_A": [[0.07, 3.87, 6.96], [1.69, 1.06, 6.96], [3.32, 3.87, 6.96], [3.5, 1.89, 7.1], [1.69, 5.02, 7.1], [6.65, 1.89, 7.11], [5.07, 4.88, 7.16], [1.69, 4.89, 9.25], [3.39, 1.95, 9.25], [5.07, 4.88, 9.31], [6.76, 1.95, 9.25], [5.07, 2.93, 9.96], [6.76, 0.0, 9.96], [1.69, 2.93, 9.94], [3.39, 0.0, 9.96], [0.0, 0.0, 12.02], [5.07, 2.93, 12.02], [3.38, -0.0, 12.02], [1.69, 2.93, 12.02], [0.0, 3.9, 12.71], [1.69, 0.98, 12.71], [3.38, 3.9, 12.71], [5.07, 0.98, 12.71], [1.69, 0.98, 14.78], [0.0, 3.9, 14.78], [5.07, 0.98, 14.78], [3.38, 3.9, 14.78], [1.69, 4.88, 15.47], [3.38, 1.95, 15.47], [5.07, 4.88, 15.47], [0.0, 1.95, 15.47], [3.38, 1.95, 17.54], [1.69, 4.88, 17.54], [0.0, 1.95, 17.54], [5.07, 4.88, 17.54], [0.0, 0.0, 18.23], [5.07, 2.93, 18.23], [3.38, -0.0, 18.23], [1.69, 2.93, 18.23], [5.07, 2.93, 20.3], [3.38, 5.85, 20.3], [1.69, 2.93, 20.3], [0.0, 5.85, 20.3], [1.69, 0.98, 20.99], [0.0, 3.9, 20.99], [5.07, 0.98, 20.99], [3.38, 3.9, 20.99], [0.0, 3.9, 23.08], [1.68, 0.97, 23.06], [3.38, 3.9, 23.06], [5.07, 0.97, 23.03], [3.38, 1.93, 23.72], [1.7, 4.9, 23.76], [6.74, 1.94, 23.77], [5.07, 4.88, 23.77], [1.71, 4.91, 25.84], [3.38, 1.91, 25.76], [5.07, 4.89, 25.86], [6.73, 1.93, 25.88], [4.99, 2.92, 26.54], [3.42, 5.92, 26.59], [1.71, 2.91, 26.43], [0.01, 5.88, 26.52], [2.02, 2.88, 28.37], [3.45, 9.72, 6.96], [5.07, 6.91, 6.96], [6.7, 9.73, 6.96], [0.11, 7.75, 7.1], [5.07, 10.87, 7.1], [3.27, 7.74, 7.11], [1.69, 10.74, 7.16], [5.07, 10.74, 9.25], [0.01, 7.8, 9.25], [1.69, 10.74, 9.31], [3.38, 7.8, 9.25], [1.69, 8.78, 9.96], [3.38, 5.86, 9.96], [5.07, 8.79, 9.94], [0.01, 5.86, 9.96], [3.38, 5.85, 12.02], [1.69, 8.78, 12.02], [0.0, 5.85, 12.02], [5.07, 8.78, 12.02], [3.38, 9.76, 12.71], [5.07, 6.83, 12.71], [0.0, 9.76, 12.71], [1.69, 6.83, 12.71], [5.07, 6.83, 14.78], [3.38, 9.76, 14.78], [1.69, 6.83, 14.78], [0.0, 9.76, 14.78], [5.07, 10.73, 15.47], [6.76, 7.81, 15.47], [1.69, 10.73, 15.47], [3.38, 7.81, 15.47], [0.0, 7.81, 17.54], [5.07, 10.73, 17.54], [3.38, 7.81, 17.54], [1.69, 10.73, 17.54], [3.38, 5.85, 18.23], [1.69, 8.78, 18.23], [0.0, 5.85, 18.23], [5.07, 8.78, 18.23], [1.69, 8.78, 20.3], [0.0, 0.0, 20.3], [5.07, 8.78, 20.3], [3.38, -0.0, 20.3], [5.07, 6.83, 20.99], [3.38, 9.76, 20.99], [1.69, 6.83, 20.99], [0.0, 9.76, 20.99], [3.38, 9.75, 23.03], [5.06, 6.83, 23.05], [0.0, 9.76, 23.04], [1.67, 6.83, 23.04], [6.75, 7.81, 23.74], [5.07, 10.74, 23.7], [3.35, 7.8, 23.7], [1.7, 10.72, 23.74], [5.07, 10.73, 25.73], [6.76, 7.81, 25.82], [1.71, 10.69, 25.81], [3.32, 7.8, 25.72], [1.69, 8.77, 26.61], [0.02, 11.64, 26.49], [5.01, 8.79, 26.39], [3.4, 11.66, 26.55], [4.28, 8.78, 28.29], [0.94, 10.71, 39.12], [3.54, 10.7, 39.12], [5.4, 8.75, 38.46], [2.14, 8.75, 37.53], [0.07, 10.71, 36.86], [4.23, 10.7, 36.53], [6.16, 8.75, 35.51], [3.57, 8.75, 35.08], [1.65, 10.7, 34.62], [5.02, 10.7, 33.55], [0.18, 8.75, 33.06], [2.77, 8.75, 32.68], [0.84, 10.7, 31.6], [3.44, 10.66, 31.28], [5.45, 8.76, 30.65], [1.86, 8.76, 29.46], [6.66, 10.8, 28.99], [4.02, 10.81, 28.91], [0.94, 6.8, 39.12], [3.54, 6.8, 39.12], [5.4, 4.85, 38.46], [2.14, 4.85, 37.53], [0.07, 6.8, 36.86], [4.23, 6.8, 36.53], [6.16, 4.85, 35.51], [3.57, 4.85, 35.08], [1.65, 6.8, 34.62], [5.02, 6.81, 33.54], [0.2, 4.88, 33.11], [2.8, 4.87, 32.66], [0.85, 6.8, 31.6], [3.44, 6.84, 31.27], [5.45, 4.86, 30.76], [2.01, 4.91, 29.64], [6.67, 6.71, 29.02], [4.07, 6.76, 28.91], [0.94, 2.9, 39.12], [3.54, 2.9, 39.12], [5.4, 0.94, 38.46], [2.14, 0.94, 37.53], [0.07, 2.9, 36.86], [4.23, 2.9, 36.53], [6.16, 0.95, 35.51], [3.57, 0.95, 35.08], [1.65, 2.9, 34.62], [5.03, 2.9, 33.57], [0.2, 0.92, 33.1], [2.8, 0.92, 32.67], [0.87, 2.9, 31.75], [3.46, 2.89, 31.29], [5.45, 0.93, 30.75], [1.99, 0.88, 29.68], [0.09, 2.9, 29.31], [4.23, 2.9, 28.93]], "relaxed_positions_A": [[0.07, 3.87, 6.96], [1.69, 1.06, 6.96], [3.32, 3.87, 6.96], [3.5, 1.89, 7.1], [1.69, 5.02, 7.1], [6.65, 1.89, 7.11], [5.07, 4.88, 7.16], [1.69, 4.89, 9.25], [3.39, 1.95, 9.25], [5.07, 4.88, 9.31], [6.76, 1.95, 9.25], [5.07, 2.93, 9.96], [6.76, 0.0, 9.96], [1.69, 2.93, 9.94], [3.39, 0.0, 9.96], [0.0, 0.0, 12.02], [5.07, 2.93, 12.02], [3.38, 0.0, 12.02], [1.69, 2.93, 12.02], [0.0, 3.9, 12.71], [1.69, 0.98, 12.71], [3.38, 3.9, 12.71], [5.07, 0.98, 12.71], [1.69, 0.98, 14.78], [0.0, 3.9, 14.78], [5.07, 0.98, 14.78], [3.38, 3.9, 14.78], [1.69, 4.88, 15.47], [3.38, 1.95, 15.47], [5.07, 4.88, 15.47], [0.0, 1.95, 15.47], [3.38, 1.95, 17.54], [1.69, 4.88, 17.54], [0.0, 1.95, 17.54], [5.07, 4.88, 17.54], [0.0, 0.0, 18.23], [5.07, 2.93, 18.23], [3.38, 0.0, 18.23], [1.69, 2.93, 18.23], [5.07, 2.93, 20.3], [3.38, 5.85, 20.3], [1.69, 2.93, 20.3], [0.0, 5.85, 20.3], [1.69, 0.98, 20.99], [0.0, 3.9, 20.99], [5.07, 0.98, 20.99], [3.38, 3.9, 20.99], [0.01, 3.91, 23.09], [1.68, 0.97, 23.06], [3.39, 3.9, 23.08], [5.08, 0.98, 23.03], [3.39, 1.92, 23.72], [1.71, 4.9, 23.77], [6.74, 1.94, 23.77], [5.09, 4.88, 23.78], [1.75, 4.91, 25.87], [3.38, 1.9, 25.77], [5.08, 4.89, 25.89], [6.73, 1.95, 25.89], [4.99, 2.92, 26.56], [3.44, 5.94, 26.6], [1.72, 2.91, 26.41], [0.03, 5.88, 26.53], [1.98, 2.87, 28.37], [3.45, 9.72, 6.96], [5.07, 6.91, 6.96], [6.7, 9.73, 6.96], [0.11, 7.75, 7.1], [5.07, 10.87, 7.1], [3.27, 7.74, 7.11], [1.69, 10.74, 7.16], [5.07, 10.74, 9.25], [0.01, 7.8, 9.25], [1.69, 10.74, 9.31], [3.38, 7.8, 9.25], [1.69, 8.78, 9.96], [3.38, 5.86, 9.96], [5.07, 8.79, 9.94], [0.01, 5.86, 9.96], [3.38, 5.85, 12.02], [1.69, 8.78, 12.02], [0.0, 5.85, 12.02], [5.07, 8.78, 12.02], [3.38, 9.76, 12.71], [5.07, 6.83, 12.71], [0.0, 9.76, 12.71], [1.69, 6.83, 12.71], [5.07, 6.83, 14.78], [3.38, 9.76, 14.78], [1.69, 6.83, 14.78], [0.0, 9.76, 14.78], [5.07, 10.73, 15.47], [6.76, 7.81, 15.47], [1.69, 10.73, 15.47], [3.38, 7.81, 15.47], [0.0, 7.81, 17.54], [5.07, 10.73, 17.54], [3.38, 7.81, 17.54], [1.69, 10.73, 17.54], [3.38, 5.85, 18.23], [1.69, 8.78, 18.23], [0.0, 5.85, 18.23], [5.07, 8.78, 18.23], [1.69, 8.78, 20.3], [0.0, 0.0, 20.3], [5.07, 8.78, 20.3], [3.38, 0.0, 20.3], [5.07, 6.83, 20.99], [3.38, 9.76, 20.99], [1.69, 6.83, 20.99], [0.0, 9.76, 20.99], [3.39, 9.76, 23.04], [5.07, 6.83, 23.06], [0.02, 9.76, 23.05], [1.69, 6.83, 23.04], [6.76, 7.8, 23.74], [5.09, 10.74, 23.71], [3.37, 7.81, 23.71], [1.7, 10.73, 23.75], [5.1, 10.74, 25.75], [6.78, 7.81, 25.81], [1.73, 10.69, 25.82], [3.34, 7.82, 25.73], [1.69, 8.78, 26.6], [0.05, 11.66, 26.5], [5.04, 8.79, 26.37], [3.42, 11.65, 26.56], [4.37, 8.77, 28.28], [0.9, 10.71, 39.14], [3.5, 10.7, 39.14], [5.36, 8.75, 38.49], [2.1, 8.75, 37.56], [0.03, 10.71, 36.89], [4.19, 10.7, 36.55], [6.12, 8.75, 35.53], [3.53, 8.75, 35.1], [1.62, 10.7, 34.64], [4.98, 10.7, 33.56], [0.15, 8.75, 33.09], [2.76, 8.75, 32.69], [0.78, 10.68, 31.61], [3.4, 10.67, 31.29], [5.37, 8.76, 30.72], [1.89, 8.75, 29.49], [6.62, 10.77, 29.01], [3.98, 10.78, 28.92], [0.9, 6.8, 39.14], [3.5, 6.8, 39.14], [5.36, 4.85, 38.49], [2.1, 4.85, 37.56], [0.03, 6.8, 36.89], [4.19, 6.8, 36.55], [6.12, 4.85, 35.53], [3.53, 4.85, 35.1], [1.62, 6.8, 34.64], [4.98, 6.8, 33.57], [0.15, 4.87, 33.13], [2.76, 4.86, 32.68], [0.78, 6.81, 31.6], [3.41, 6.83, 31.3], [5.4, 4.87, 30.78], [1.99, 4.88, 29.72], [6.64, 6.74, 29.03], [4.03, 6.75, 28.94], [0.9, 2.9, 39.14], [3.5, 2.9, 39.14], [5.36, 0.94, 38.49], [2.1, 0.94, 37.56], [0.03, 2.9, 36.89], [4.19, 2.9, 36.55], [6.12, 0.95, 35.53], [3.53, 0.95, 35.1], [1.62, 2.9, 34.64], [5.0, 2.9, 33.59], [0.15, 0.92, 33.12], [2.77, 0.93, 32.68], [0.81, 2.9, 31.74], [3.44, 2.9, 31.33], [5.4, 0.93, 30.76], [1.95, 0.91, 29.73], [0.04, 2.91, 29.32], [4.16, 2.91, 28.94]], "largest_force_eV_per_A": 0.063}, "notes_on_the_results": {"warnings": ["The slab of BAs carries a field, by which its levels are put 0.44 eV higher at the interface than in its middle. The values are less sure for that.", "Alone, the slab of BAs has states deep in its gap, as a face that isn't fully reconstructed does. Its bare levels, the dipole and the work may therefore be far from a real surface's, and so may the line-up where the crystals hardly bond.", "Alone, the slab of BAs has rearranged, moving an atom of B by 2.3 Å. Its bare levels are that slab's, and the work is measured against it."]}, "run_times": ["structure search with the learned potential PET-MAD and D3 (182 atoms): 601 s on 16 vCPUs (AMD EPYC).", "r²SCAN+rVV10 potentials and edges of a bulk crystal in our DFT code (2 atoms): 4 s on 16 vCPUs (AMD EPYC).", "HSE06 band edges of a bulk crystal in our DFT code (2 atoms): 8 s on 16 vCPUs (Intel Xeon).", "r²SCAN+rVV10 relaxation of a slab in our DFT code, 7 runs (54 to 182 atoms): 83 to 823 s each on 16 vCPUs (Intel Xeon).", "r²SCAN+rVV10 single point of a slab in our DFT code, 3 runs (182 atoms): 233 to 305 s each on 60 vCPUs (AMD EPYC, Intel Xeon).", "r²SCAN+rVV10 single point of a slab in our DFT code, 4 runs (54 to 128 atoms): 126 to 199 s each on 16 vCPUs (Intel Xeon)."]}